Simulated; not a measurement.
{"formula": "Zn4FeSe5", "space_group": "Cm", "property": "effective masses", "method": {"name": "r²SCAN without spin–orbit coupling or phonons, as the bare bands' conductivity masses, averaged over each edge's carriers at 300 K", "program": "The DFT code and BoltzTraP2 26.3.1"}, "notes": ["A carrier's mass is the harmonic mean over directions.", "The distance to the next band is the least at one k-point, among the states within 0.1 eV of the edge.", "The masses are averaged over magnetic domains.", "The moments are held in their order, which a real crystal may have lost at 300 K. Another order, even of nearly the same energy, can halve or double a heavy mass.", "The remaining notes are on the crystal's structure and ground state.", "r²SCAN can choose the wrong magnetic order, or give one to a crystal that really has none."], "caution": "Some of these results are doubtful; see the notes after them.", "values": {"electron_mass_mₑ": 9.7, "electron_masses_by_direction_mₑ": {"at 3° from a": 4.8, "at 3° from the normal to the ab plane": 19, "along b": 20}, "electron_density_of_states_mass_mₑ": 8.8, "effective_density_of_conduction_states_at_300_K_per_cm3": 6.6e+20, "distance_to_the_next_conduction_band_of_its_spin_eV": 0.23, "hole_mass_mₑ": 12, "hole_masses_by_direction_mₑ": {"along b": 7.3, "at 7° from the normal to the ab plane": 13, "at 7° from a": 28}, "hole_density_of_states_mass_mₑ": 7.8, "effective_density_of_valence_states_at_300_K_per_cm3": 5.5e+20, "distance_to_the_next_valence_band_of_its_spin_eV": 0.75}, "structure": {"cell": {"a": 13.308, "b": 4.005, "c": 9.825, "beta": 119.6}, "sites": [["Zn", "2a", 0, 0, 0], ["Zn", "2a", 0.1999, 0, 0.7983], ["Zn", "2a", 0.3999, 0, 0.5999], ["Zn", "2a", 0.6009, 0, 0.3998], ["Fe", "2a", 0.7991, 0, 0.1976], ["Se", "2a", 0, 0, 0.2493], ["Se", "2a", 0.2002, 0, 0.0491], ["Se", "2a", 0.4001, 0, 0.8496], ["Se", "2a", 0.5996, 0, 0.649], ["Se", "2a", 0.8001, 0, 0.4489]], "relaxed_in": "r²SCAN", "starting_structure": "a guess, made by putting other elements into another crystal's structure, and relaxing or resizing it with learned potentials"}, "ground_state": {"method": "r²SCAN", "program": "dft", "energy_above_hull_meV_per_atom": 33, "magnetic_order": "antiferromagnetic"}, "notes_on_the_results": {"notes": ["The gap of these bands, 0.77 eV, is well under HSE06's, 2.61, but HSE06 can overstate the gaps of such compounds, so either may be the nearer.", "The magnetic cell is twice as large as the crystal's primitive cell. That folds the bands, so the next band can be the same one, brought from another wavevector.", "The remaining notes are on the crystal's structure and ground state.", "In its magnetic order, a distortion strains the crystal by up to 0.7% and shifts atoms by up to 0.02 Å, which is averaged out in the structure that is given.", "Without a U, the gap in r²SCAN of a compound with moments on an open d shell can be several times too narrow."], "on_the_method": {"known_error": "We have no test on magnets or on bands as narrow as its electrons' and holes', whose masses depend strongly on the functional, and whose real carriers often hop as small polarons."}}, "run_times": {"this_property": ["r²SCAN single point with band energies, 5 runs (20 atoms, 96 k-points, spin-polarised): from 58 s (bands at 1 k-point) to 5.2 min (bands at 320 k-points) on 16 vCPUs (AMD EPYC), summing to 17 min.", "BoltzTraP2, band interpolation and Boltzmann transport (20 atoms, 6 bands, 326 irreducible k-points): 2 s on 4 vCPUs (AMD EPYC).", "Together these used 4.5 vCPU-hours."]}}